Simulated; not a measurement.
{"formula": "Fr3Zn2F8", "space_group": "R-3m", "property": "band gap", "method": {"name": "HSE06, without phonons or spin–orbit coupling", "program": "dft", "known_error": "In our tests HSE06 and r²SCAN disagreed on which magnets are half-metals, as on Co₂MnSi and Co₂FeSi, and we have no test of one spin's gap against measurement."}, "notes": ["HSE06 exaggerates a metal's splitting of the spins, and can make a half-metal of one that really has no such gap, or no moments.", "The calculation keeps the crystal's symmetry, so it could miss a gap that needs orbitals or charges to order, or atoms to pair.", "The remaining notes are on the crystal's structure and ground state.", "Nearly all the compounds of Fr from which the hull is built are copies of like elements' compounds, so a missing competing phase is likelier than usual.", "Without a U, r²SCAN can turn an insulating oxide or halide with moments into a metal.", "r²SCAN can give a metal moments that are too large, or that the real one lacks, and can choose the wrong order."], "caution": "The crystal's structure or ground state is in some doubt; see the notes after the results.", "structure": {"cell": {"a": 6.479, "c": 23.16}, "sites": [["Fr", "3a", 0, 0, 0], ["Fr", "6c", 0, 0, 0.2066], ["Zn", "6c", 0, 0, 0.4134], ["F", "6c", 0, 0, 0.3333], ["F", "18h", 0.1589, 0.8411, 0.5625]], "relaxed_in": "r²SCAN", "starting_structure": "a guess, made by putting other elements into another crystal's structure, with its cell estimated from like compounds, by learned potentials and a fit to DFT's volumes"}, "values": {"band_gap_eV": 0.0, "gap_of_one_spin_eV": 7.39, "sizes_of_the_largest_moments_within_atomic_spheres_μB": {"F": 0.18}}, "ground_state": {"method": "r²SCAN", "program": "dft", "energy_above_hull_meV_per_atom": 84, "band_gap_eV": 0.0, "band_gap_with_spin_orbit_eV": 0.0, "magnetic_order": "ferromagnetic", "kind_of_order_is_decided_in_this_method": false}, "notes_on_the_results": {"notes": ["It is a half-metal in HSE06: the majority spin has a gap of 7.39 eV, with the Fermi level about 0.7 eV above the gap's lower edge.", "In r²SCAN it is a half-metal too.", "The remaining notes are on the crystal's structure and ground state.", "The magnetic order is undecided, since a rougher run with opposed spins, which are slight within the atomic spheres, ended near or below parallel spins and wasn't followed up."]}, "run_times": {"this_property": ["HSE06 single point with band energies (13 atoms, 4×4×4 k-mesh, bands at 3 k-points, spin-polarised): 63 s on 32 vCPUs (Intel Xeon)."]}}